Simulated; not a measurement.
{"formula": "FrLiF2", "space_group": "C2/c", "property": "Bader charges", "method": {"name": "r²SCAN, with Bader's analysis of the density", "program": "our DFT code", "known_error": "In our tests on over 100 crystals, our DFT code's and VASP's mean charges of an element differed by 0.01 e in the median, and by about 0.3 e at most, in perchlorates, where our DFT code's match a calculation with all the electrons."}, "notes": ["A Bader charge is not an oxidation state: in a salt it's usually smaller, and in an alloy it also counts how the atoms share the space.", "Our own script averages the atoms' charges, and gives any maximum of the density on a bond between two like atoms of a non-metal or metalloid to those atoms.", "The values leave out spin–orbit coupling.", "The remaining notes are on the crystal's structure and ground state.", "Nearly all the compounds of Fr from which the hull is built are copies of like elements' compounds, so a missing competing phase is likelier than usual.", "The gap of a halide in r²SCAN is typically 25 to 35% too narrow, by our tests.", "With spin–orbit coupling a gap in r²SCAN is usually too narrow, so it needn't be nearer the real one than the gap without."], "structure": {"cell": {"a": 6.103, "b": 11.933, "c": 8.248, "beta": 91.46}, "sites": [["Fr", "8f", 0.2455, 0.093, 0.4301], ["Li", "8f", 0.2487, 0.2031, 0.8616], ["F", "4e", 0, 0.3269, 0.25], ["F", "4e", 0, 0.8448, 0.25], ["F", "8f", 0.2401, 0.3551, 0.928]], "relaxed_in": "r²SCAN", "starting_structure": "a guess, made by putting other elements into another crystal's structure, with its cell estimated from like compounds, by learned potentials and a fit to DFT's volumes"}, "values": {"mean_charges_e": {"Fr": 0.91, "Li": 0.9, "F": -0.91}, "mean_basin_volumes_Å3": {"Fr": 37.5, "Li": 2.9, "F": 17.3}}, "ground_state": {"method": "r²SCAN", "program": "our DFT code", "energy_above_hull_meV_per_atom": 0, "magnetic_order": "none"}, "run_times": {"this_property": ["Our DFT code, r²SCAN single point with Bader charges (16 atoms, 144 k-points): 10 s on 16 vCPUs (Intel Xeon)."]}}